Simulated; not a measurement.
{"series": "Ordered monolayers: R–PO(OH)₂ → RPO₃H* + H*; bare wurtzite ZnO(10-10); 2.39 molecules per nm²", "what_changes": "the tail", "about": "These values are gathered from the members' own records, and the series may have further members that aren't given here. A pair of members is compared in the methods that have both. The methods disagree on it if two put it in opposite orders, each by more than any stated margin, and it's otherwise too close to tell if one is within that margin. Signs are counted likewise. A percentage is null where the mean size is within the margin. Agreement between methods doesn't show that they're right.", "quantities": [{"quantity": "the energy of the equation, per molecule, in eV", "methods_and_checks": ["Plane-wave PAW DFT in VASP 6.6.1, at 0 K with no vibrations. rev-vdW-DF2 relaxed the structures, and r²SCAN+rVV10, optB88-vdW and BEEF-vdW are single points on those. These calculations missed our marks against measured monolayers, as their changes of work function are off by 69 to 87%, mostly too negative, and their energies are unchecked. A second, harder search of 55 random layers found a packing over 0.1 eV lower for 3 of them, by up to 0.3 eV (16%). It moved their changes of work function, which depend strongly on the packing, by about 0.14 eV (12%) on average, and by up to 1.6 eV."], "members": [{"member": "R = ethyl", "note": "Protons moved as it relaxed. In each cell the molecules have given 3 to the face, where by the equation they give 2. The values are of the relaxed structure.", "rev-vdW-DF2": -3.45, "r²SCAN+rVV10": -3.74, "optB88-vdW": -3.65, "BEEF-vdW": -3.09}, {"member": "R = butyl", "note": "Protons moved as it relaxed. In each cell the molecules have given 3 to the face, where by the equation they give 2. The values are of the relaxed structure.", "rev-vdW-DF2": -3.58, "r²SCAN+rVV10": -3.91, "optB88-vdW": -3.83, "BEEF-vdW": -3.16}, {"member": "R = 1H,1H,2H,2H-perfluorohexyl", "rev-vdW-DF2": -3.69, "r²SCAN+rVV10": -4.06, "optB88-vdW": -4.07, "BEEF-vdW": -3.43}, {"member": "R = pentafluorophenyl", "note": "Protons moved as it relaxed. In each cell the molecules have given 3 to the face, where by the equation they give 2. The values are of the relaxed structure.", "rev-vdW-DF2": -3.57, "r²SCAN+rVV10": -3.91, "optB88-vdW": -3.86, "BEEF-vdW": -3.3}, {"member": "R = phenyl", "note": "Protons moved as it relaxed. In each cell the molecules have given 3 to the face, where by the equation they give 2. The values are of the relaxed structure.", "rev-vdW-DF2": -3.55, "r²SCAN+rVV10": -3.86, "optB88-vdW": -3.8, "BEEF-vdW": -3.21}, {"member": "R = benzyl", "note": "Protons moved as it relaxed. In each cell the molecules have given 3 to the face, where by the equation they give 2. The values are of the relaxed structure.", "rev-vdW-DF2": -3.87, "r²SCAN+rVV10": -4.27, "optB88-vdW": -4.18, "BEEF-vdW": -3.35}, {"member": "R = octyl", "note": "Protons moved as it relaxed. In each cell the molecules have given 3 to the face, where by the equation they give 2. The values are of the relaxed structure.", "rev-vdW-DF2": -3.74, "r²SCAN+rVV10": -4.03, "optB88-vdW": -4.1, "BEEF-vdW": -3.43}, {"member": "R = 1H,1H,2H,2H-perfluorodecyl", "rev-vdW-DF2": -3.93, "r²SCAN+rVV10": -4.35, "optB88-vdW": -4.5, "BEEF-vdW": -3.76}, {"member": "R = 11-aminoundecyl", "note": "Protons moved as it relaxed. In each cell the molecules have given 3 to the face, where by the equation they give 2. The values are of the relaxed structure.", "rev-vdW-DF2": -4.06, "r²SCAN+rVV10": -4.35, "optB88-vdW": -4.54, "BEEF-vdW": -3.73}, {"member": "R = 11-hydroxyundecyl", "note": "Protons moved as it relaxed. In each cell the molecules have given 3 to the face, where by the equation they give 2. The values are of the relaxed structure.", "rev-vdW-DF2": -4.04, "r²SCAN+rVV10": -4.34, "optB88-vdW": -4.51, "BEEF-vdW": -3.7}, {"member": "R = undec-10-enyl", "note": "Protons moved as it relaxed. In each cell the molecules have given 3 to the face, where by the equation they give 2. The values are of the relaxed structure.", "rev-vdW-DF2": -3.93, "r²SCAN+rVV10": -4.25, "optB88-vdW": -4.39, "BEEF-vdW": -3.51}, {"member": "R = undecyl", "note": "Protons moved as it relaxed. In each cell the molecules have given 3 to the face, where by the equation they give 2. The values are of the relaxed structure.", "rev-vdW-DF2": -3.98, "r²SCAN+rVV10": -4.27, "optB88-vdW": -4.43, "BEEF-vdW": -3.66}, {"member": "R = 12,12,12-trifluorododecyl", "note": "Protons moved as it relaxed. In each cell the molecules have given 3 to the face, where by the equation they give 2. The values are of the relaxed structure.", "rev-vdW-DF2": -4.09, "r²SCAN+rVV10": -4.39, "optB88-vdW": -4.6, "BEEF-vdW": -3.78}, {"member": "R = biphenyl-4-yl", "note": "Protons moved as it relaxed. In each cell the molecules have given 3 to the face, where by the equation they give 2. The values are of the relaxed structure.", "rev-vdW-DF2": -3.77, "r²SCAN+rVV10": -4.09, "optB88-vdW": -4.13, "BEEF-vdW": -3.43}, {"member": "R = dodecyl", "rev-vdW-DF2": -4.07, "r²SCAN+rVV10": -4.36, "optB88-vdW": -4.6, "BEEF-vdW": -3.67}, {"member": "R = octadecyl", "note": "Protons moved as it relaxed. In each cell the molecules have given 3 to the face, where by the equation they give 2. The values are of the relaxed structure.", "rev-vdW-DF2": -4.57, "r²SCAN+rVV10": -4.83, "optB88-vdW": -5.28, "BEEF-vdW": -4.15}], "agreement": {"margin": 0.1, "all methods": {"on_each_member's_sign": {"agree": 16, "disagree": 0}, "on_each_pair's_order": {"agree": 81, "disagree": 0, "too_close_to_tell": 39}}, "r²SCAN+rVV10 against rev-vdW-DF2": {"on_each_member's_sign": {"agree": 16, "disagree": 0}, "on_each_pair's_order": {"agree": 88, "disagree": 0, "too_close_to_tell": 32}, "mean_difference": -0.32, "mean_absolute_difference_as_percent_of_the_mean_size": 8.3, "mean_absolute_difference_in_changes_between_members_as_percent_of_their_mean_size": 15.0}, "optB88-vdW against rev-vdW-DF2": {"on_each_member's_sign": {"agree": 16, "disagree": 0}, "on_each_pair's_order": {"agree": 93, "disagree": 0, "too_close_to_tell": 27}, "mean_difference": -0.411, "mean_absolute_difference_as_percent_of_the_mean_size": 10.6, "mean_absolute_difference_in_changes_between_members_as_percent_of_their_mean_size": 50.2}, "BEEF-vdW against rev-vdW-DF2": {"on_each_member's_sign": {"agree": 16, "disagree": 0}, "on_each_pair's_order": {"agree": 87, "disagree": 0, "too_close_to_tell": 33}, "mean_difference": 0.346, "mean_absolute_difference_as_percent_of_the_mean_size": 8.9, "mean_absolute_difference_in_changes_between_members_as_percent_of_their_mean_size": 28.6}}}, {"quantity": "the change of work function, in eV", "methods_and_checks": ["Plane-wave PAW DFT in VASP 6.6.1, at 0 K with no vibrations. rev-vdW-DF2 relaxed the structures, and r²SCAN+rVV10, optB88-vdW and BEEF-vdW are single points on those. These calculations missed our marks against measured monolayers, as their changes of work function are off by 69 to 87%, mostly too negative, and their energies are unchecked. A second, harder search of 55 random layers found a packing over 0.1 eV lower for 3 of them, by up to 0.3 eV (16%). It moved their changes of work function, which depend strongly on the packing, by about 0.14 eV (12%) on average, and by up to 1.6 eV."], "members": [{"member": "R = ethyl", "note": "Protons moved as it relaxed. In each cell the molecules have given 3 to the face, where by the equation they give 2. The values are of the relaxed structure.", "rev-vdW-DF2": -0.19, "r²SCAN+rVV10": -0.09, "optB88-vdW": -0.18, "BEEF-vdW": -0.06}, {"member": "R = butyl", "note": "Protons moved as it relaxed. In each cell the molecules have given 3 to the face, where by the equation they give 2. The values are of the relaxed structure.", "rev-vdW-DF2": -0.45, "r²SCAN+rVV10": -0.37, "optB88-vdW": -0.44, "BEEF-vdW": -0.31}, {"member": "R = 1H,1H,2H,2H-perfluorohexyl", "rev-vdW-DF2": 0.89, "r²SCAN+rVV10": 0.98, "optB88-vdW": 0.9, "BEEF-vdW": 0.99}, {"member": "R = pentafluorophenyl", "note": "Protons moved as it relaxed. In each cell the molecules have given 3 to the face, where by the equation they give 2. The values are of the relaxed structure.", "rev-vdW-DF2": 0.93, "r²SCAN+rVV10": 1.01, "optB88-vdW": 0.95, "BEEF-vdW": 1.07}, {"member": "R = phenyl", "note": "Protons moved as it relaxed. In each cell the molecules have given 3 to the face, where by the equation they give 2. The values are of the relaxed structure.", "rev-vdW-DF2": -0.17, "r²SCAN+rVV10": -0.08, "optB88-vdW": -0.17, "BEEF-vdW": -0.05}, {"member": "R = benzyl", "note": "Protons moved as it relaxed. In each cell the molecules have given 3 to the face, where by the equation they give 2. The values are of the relaxed structure.", "rev-vdW-DF2": -0.62, "r²SCAN+rVV10": -0.56, "optB88-vdW": -0.62, "BEEF-vdW": -0.5}, {"member": "R = octyl", "note": "Protons moved as it relaxed. In each cell the molecules have given 3 to the face, where by the equation they give 2. The values are of the relaxed structure.", "rev-vdW-DF2": -0.12, "r²SCAN+rVV10": -0.03, "optB88-vdW": -0.11, "BEEF-vdW": 0.0}, {"member": "R = 1H,1H,2H,2H-perfluorodecyl", "rev-vdW-DF2": 0.19, "r²SCAN+rVV10": 0.28, "optB88-vdW": 0.2, "BEEF-vdW": 0.3}, {"member": "R = 11-aminoundecyl", "note": "Protons moved as it relaxed. In each cell the molecules have given 3 to the face, where by the equation they give 2. The values are of the relaxed structure.", "rev-vdW-DF2": -0.1, "r²SCAN+rVV10": -0.01, "optB88-vdW": -0.09, "BEEF-vdW": 0.02}, {"member": "R = 11-hydroxyundecyl", "note": "Protons moved as it relaxed. In each cell the molecules have given 3 to the face, where by the equation they give 2. The values are of the relaxed structure.", "rev-vdW-DF2": 0.14, "r²SCAN+rVV10": 0.23, "optB88-vdW": 0.15, "BEEF-vdW": 0.26}, {"member": "R = undec-10-enyl", "note": "Protons moved as it relaxed. In each cell the molecules have given 3 to the face, where by the equation they give 2. The values are of the relaxed structure.", "rev-vdW-DF2": 0.02, "r²SCAN+rVV10": 0.12, "optB88-vdW": 0.03, "BEEF-vdW": 0.14}, {"member": "R = undecyl", "note": "Protons moved as it relaxed. In each cell the molecules have given 3 to the face, where by the equation they give 2. The values are of the relaxed structure.", "rev-vdW-DF2": -0.15, "r²SCAN+rVV10": -0.06, "optB88-vdW": -0.14, "BEEF-vdW": -0.03}, {"member": "R = 12,12,12-trifluorododecyl", "note": "Protons moved as it relaxed. In each cell the molecules have given 3 to the face, where by the equation they give 2. The values are of the relaxed structure.", "rev-vdW-DF2": 0.89, "r²SCAN+rVV10": 0.99, "optB88-vdW": 0.9, "BEEF-vdW": 1.01}, {"member": "R = biphenyl-4-yl", "note": "Protons moved as it relaxed. In each cell the molecules have given 3 to the face, where by the equation they give 2. The values are of the relaxed structure.", "rev-vdW-DF2": -0.1, "r²SCAN+rVV10": -0.01, "optB88-vdW": -0.1, "BEEF-vdW": 0.02}, {"member": "R = dodecyl", "rev-vdW-DF2": -0.47, "r²SCAN+rVV10": -0.39, "optB88-vdW": -0.46, "BEEF-vdW": -0.37}, {"member": "R = octadecyl", "note": "Protons moved as it relaxed. In each cell the molecules have given 3 to the face, where by the equation they give 2. The values are of the relaxed structure.", "rev-vdW-DF2": -0.36, "r²SCAN+rVV10": -0.26, "optB88-vdW": -0.35, "BEEF-vdW": -0.24}], "agreement": {"margin": 0.3, "all methods": {"on_each_member's_sign": {"agree": 6, "disagree": 0, "too_close_to_tell": 10}, "on_each_pair's_order": {"agree": 69, "disagree": 0, "too_close_to_tell": 51}}, "r²SCAN+rVV10 against rev-vdW-DF2": {"on_each_member's_sign": {"agree": 6, "disagree": 0, "too_close_to_tell": 10}, "on_each_pair's_order": {"agree": 70, "disagree": 0, "too_close_to_tell": 50}, "mean_difference": 0.0887, "mean_absolute_difference_as_percent_of_the_mean_size": 24.5, "mean_absolute_difference_in_changes_between_members_as_percent_of_their_mean_size": 2.0}, "optB88-vdW against rev-vdW-DF2": {"on_each_member's_sign": {"agree": 7, "disagree": 0, "too_close_to_tell": 9}, "on_each_pair's_order": {"agree": 70, "disagree": 0, "too_close_to_tell": 50}, "mean_difference": 0.00875, "mean_absolute_difference_as_percent_of_the_mean_size": 2.4, "mean_absolute_difference_in_changes_between_members_as_percent_of_their_mean_size": 0.8}, "BEEF-vdW against rev-vdW-DF2": {"on_each_member's_sign": {"agree": 6, "disagree": 0, "too_close_to_tell": 10}, "on_each_pair's_order": {"agree": 69, "disagree": 0, "too_close_to_tell": 51}, "mean_difference": 0.12, "mean_absolute_difference_as_percent_of_the_mean_size": 33.2, "mean_absolute_difference_in_changes_between_members_as_percent_of_their_mean_size": 2.1}}}]}